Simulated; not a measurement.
{"film": "amorphous InGaZnO₄ of low density (5.24 g/cm³)", "defect": "one H in an oxygen vacancy", "series": "Single H atoms in oxygen vacancies in amorphous InGaZnO₄ of low density (5.24 g/cm³), from site to site", "method": "Plane-wave PAW DFT in our DFT code, at the one k-point (¼, ¼, ¼) and at the film's own fixed lattice. r²SCAN found the structures, with the middle of a smooth cutoff at 330 eV in the searches and then at 540 eV. HSE06, DD-PBE0 and HISS are single points at those structures, at 510 eV. DD-PBE0 has 1/ε∞ = 0.307 of exact exchange, by the film's calculated ε∞, and HISS is a double range-separated hybrid. An even number of electrons was relaxed without spin, and then tested for a lower magnetic state in r²SCAN, but in the hybrids only at saddles with a narrow gap. \"HSE06, relaxed\" is no single point, but has each structure converged again in HSE06. At each charge DFT relaxed starting structures about the site, and for a full shell that stayed there a learned potential proposed more. The lowest form at the site was taken, which needn't be the lowest in the cell. Where hops were searched, it then settled, step by step, into any lower minimum that it reaches with its electrons kept, either over less than 0.2 eV or, if that minimum is no hop away, by a way no higher than its lowest hop. Values are for the settled form unless they say otherwise. Only forms with the H on metal were searched, and a hydroxyl beside trapped electrons may lie lower. Further electrons count as the defect's if a metal within 4.2 Å of the H has a good share of them, so their trap may be a new bond beside it. Some starts at −1 moved metals or an O by 1 to 3 Å to make room for one, and how fast such a form arises is unknown. The learned potential followed up only the first round of those starts, and only where that gave a new or lower form. A hop moves an O or H by over 1.5 Å to another site, or changes what an H is bonded to. It keeps any trapped electrons at every minimum and saddle on its way, and in r²SCAN has a barrier back of at least 0.15 eV. Its barrier is r²SCAN's highest saddle over the start, with no zero-point energy or correction for images. Where it has several, those within 0.1 eV of that one were tested too, and some lower ones, as where its prefactor is large. Its rate adds the waiting time over any of them that lengthens the wait by a quarter or more in some method. An untested one may still be the slowest. A rate is along that one way, and counts no time in any minimum but the start. A hop's end may fall further. A single hop may be undone, so these aren't the activation energies of diffusion. Climbing-image nudged elastic bands (NEBs) ran towards the likeliest neighbouring minima. A saddle was sought at each hump, and any that converged was relaxed down both sides, until saddles, or NEBs with no hump, joined the two ends, or a few rounds had run. The lowest hops found are given, with each sort of end in turn. Rates are from harmonic transition-state theory with quantum modes and no thermal expansion, times Skodje and Truhlar's tunnelling factor for a parabolic barrier. A prefactor is one saddle's rate divided by exp(−barrier/kT), so it includes the zero-point energy, which the barrier leaves out. Every method's rate has r²SCAN's prefactor, in which any other mode within 15 cm⁻¹ of zero counts as 15. The modes are the whole cell's, at the lower cutoff. Structures and charges are r²SCAN's. In, Ga and Zn count as bonded to O within 2.65, 2.35 and 2.5 Å, and to H within 2.45, 2.2 and 2.25. A bond to O is broken or made if it passes that by 0.15 Å on both sides. Coordinates are in Å from the O, the vacant site, the H or the middle of two H.", "film's_making": "The film is modelled by 8 cubic, periodic and stoichiometric cells of 168 atoms, with no surface and no hydrogen of their own. A learned potential cooled each from a melt, at 10 K/ps from 1,900 to 700 K, in a swollen box that it then released, which left it less dense, with wider voids. r²SCAN relaxed the cells to zero pressure, though a cube keeps a shear stress of about 1 GPa, and aged them: it put a vacancy (neutral, and +2) or a proton at each O, or a hydride beside each metal atom, relaxed, undid that and relaxed again, and kept any form that was over 0.04 eV lower with no O–O or metal–metal bond. A wider search can still find lower ones. A sputtered or ALD film isn't made so, and its structure may differ.", "known_errors": "At 34 sites r²SCAN's search was repeated with twice the effort and another seed. Of their 50 lowest barriers, 37 stayed within 0.05 eV. The rest moved by a median of 24%, and three several-fold, mostly as the defect began in another form. At the full cutoff and with opposite finite differences, 12 hops' r²SCAN prefactors moved by 0.08 of a decade (root mean square; 20%), but the harmonic approximation itself wasn't tested. Converged again in cells eight times as large, in r²SCAN at the lower cutoff, 61 barriers moved by 0.10 eV (root mean square; 12% of their mean), and most where the defect rearranges the film widely. Nine more had saddles whose filled level lay over r²SCAN's conduction edge or within 0.3 eV of it, and at least four of those ionised. Even with their electrons kept at the defect, the nine fell by 25% on average (17% in HSE06 at those structures), and two by over 75%. At the same structures, 31 r²SCAN barriers differed in VASP by 0.05 eV (root mean square; 6%). Against the RPA at the same structures, 36 barriers of defects with H were on average 12% lower in r²SCAN, and 7 to 8% in HSE06 and DD-PBE0, while HISS's scattered by 12%. For 24 of bare vacancies, the root mean square difference was 5% in HSE06 and DD-PBE0, 10% in r²SCAN and 14% in HISS.", "lab_check": "We found no measured barrier or rate that is known to be this defect's, so these values are unchecked. Models of films' anneals and transistors' drift that were built on like calculations have missed their tests against measurements.", "cell": {"atoms": "In24 Ga24 Zn24 O96", "side_Å": 13.34, "film's_density_g/cm³": 5.24}, "site": "cell 8, site 75 (Ga2Zn), an O that was chosen at random, apart from its cell's others", "charges": [{"charge": "+1", "start": {"vacant_O_site_in_the_perfect_film": {"its_metals_(and_how_many_O_each_has)": "Ga at 1.81 Å (4 O), Ga at 1.86 Å (4 O), Zn at 2.00 Å (4 O)", "Bader_charge_e": -1.32, "electron's_potential_energy_over_the_mean_at_O_eV": 0.15}, "hydrogen_is": "H on metal", "hydrogen": [{"nearest_O_Å": 2.717, "its_metals": "Ga at 1.65 Å (3 O), Ga at 1.84 Å (3 O)", "Bader_charge_e": -0.44}]}, "search": "36 relaxations at neighbouring places, 24 NEBs and 27 saddles", "hops": [{"hop": "from H on metal to a hydroxyl", "saddles_on_the_way": 1, "H_moves_Å": [2.35], "film's_change": {"furthest_move": "Zn by 1.61 Å", "move_over_0.5_Å": "1 Zn", "bonds_broken": "1 Zn–O", "bonds_made": "1 In–O and 1 Zn–O"}, "saddle": {"its_unstable_mode_moves_most": "H", "hydrogen": [{"nearest_O_Å": 1.5, "its_metals": "Ga at 2.09 Å (3 O), Ga at 2.17 Å (3 O)", "Bader_charge_e": 0.03}], "atoms_within_3.5_Å_of_the_moving_H_xyz": "H 0.00 0.00 0.00; O -1.04 1.08 -0.01; Ga 1.62 -1.10 0.73; Ga -0.26 -1.61 -1.42; O -2.05 -1.50 -0.94; Zn -2.58 -0.03 0.99; O 0.34 -0.77 -2.91; Ga -1.27 2.40 1.37; Zn -1.68 1.82 -1.78; O 3.03 0.14 1.00; O 1.42 -1.67 2.46", "imaginary_wavenumber_cm⁻¹": 1364}, "end": {"hydrogen_is": "a hydroxyl", "hydrogen": [{"nearest_O_Å": 0.97, "next_O_Å": 2.24, "between_those_O_Å": 3.08, "nearest_O's_metals": "Ga at 1.88 Å (4 O), Zn at 1.96 Å (4 O)", "Bader_charge_e": 0.6}], "trapped_electrons": {"of_the_highest_filled_level": "Ga with 3 O has 20% (and gains 0.68 e), Ga with 3 O has 16% (and gains 0.54 e)", "closest_of_those_metals": "Ga–Ga at 2.56 Å, against 3.36 in the perfect film"}}, "end_over_the_start_eV": {"r²SCAN": -0.11, "HSE06": -0.21, "DD-PBE0": -0.2, "HISS": -0.18, "HSE06, relaxed": -0.2}, "barrier_eV": {"r²SCAN": 1.41, "HSE06": 1.46, "DD-PBE0": 1.57, "HISS": 1.76, "HSE06, relaxed": 1.46}, "barrier's_range_across_methods": {"eV": 0.35, "percent_of_their_mean": 23}, "zero-point_change_eV": -0.12, "rates": {"100 °C": {"prefactor_THz": 3500.0, "log10_of_the_rate_per_second": {"r²SCAN": -3.5, "HSE06": -4.2, "DD-PBE0": -5.6, "HISS": -8.2, "HSE06, relaxed": -4.2}, "range_in_decades": 4.7, "H's_rate_over_D's": 5.4}, "250 °C": {"prefactor_THz": 700.0, "log10_of_the_rate_per_second": {"r²SCAN": 1.3, "HSE06": 0.8, "DD-PBE0": -0.2, "HISS": -2.1, "HSE06, relaxed": 0.7}, "range_in_decades": 3.3, "H's_rate_over_D's": 2.4}, "400 °C": {"prefactor_THz": 390.0, "log10_of_the_rate_per_second": {"r²SCAN": 4.1, "HSE06": 3.7, "DD-PBE0": 2.9, "HISS": 1.5, "HSE06, relaxed": 3.6}, "range_in_decades": 2.6, "H's_rate_over_D's": 1.9}}}, {"hop": "from H on metal to a hydroxyl", "saddles_on_the_way": 1, "H_moves_Å": [2.29], "film's_change": {"furthest_move": "Ga by 0.71 Å", "move_over_0.5_Å": "1 Ga and 1 O", "bonds_made": "1 Zn–O"}, "saddle": {"its_unstable_mode_moves_most": "H", "hydrogen": [{"nearest_O_Å": 1.4, "next_O_Å": 2.94, "between_those_O_Å": 3.83, "nearest_O's_metals": "Ga at 1.88 Å (3 O), In at 2.15 Å (5 O), Zn at 2.28 Å (4 O)", "its_metals": "Ga at 1.81 Å (3 O), Ga at 2.02 Å (3 O)", "Bader_charge_e": 0.04}], "atoms_within_3.5_Å_of_the_moving_H_xyz": "H 0.00 0.00 0.00; O -0.42 -0.04 -1.33; Ga -1.24 -1.30 -0.20; Ga 0.78 -0.64 1.75; In 1.47 -0.25 -2.33; O 1.89 -2.03 0.98; O 2.12 0.67 2.10; O -2.33 1.82 1.12; O -3.00 -1.04 0.19; O -0.81 -3.00 -0.67; O 3.06 0.20 -1.10; O 0.96 1.77 -2.72; Zn -0.93 1.47 -2.96", "imaginary_wavenumber_cm⁻¹": 1428}, "end": {"hydrogen_is": "a hydroxyl", "hydrogen": [{"nearest_O_Å": 0.971, "next_O_Å": 2.37, "between_those_O_Å": 2.65, "nearest_O's_metals": "Ga at 1.99 Å (3 O), In at 2.21 Å (5 O), Zn at 2.50 Å (4 O)", "Bader_charge_e": 0.58}], "trapped_electrons": {"of_the_highest_filled_level": "Ga with 3 O has 16% (and gains 0.62 e), Ga with 3 O has 15% (and gains 0.60 e)", "closest_of_those_metals": "Ga–Ga at 2.50 Å, against 3.36 in the perfect film"}}, "end_over_the_start_eV": {"r²SCAN": 0.11, "HSE06": 0.07, "DD-PBE0": 0.11, "HISS": 0.2, "HSE06, relaxed": 0.07}, "barrier_eV": {"r²SCAN": 1.78, "HSE06": 1.85, "DD-PBE0": 1.94, "HISS": 2.14, "HSE06, relaxed": 1.86}, "barrier's_range_across_methods": {"eV": 0.36, "percent_of_their_mean": 19}, "zero-point_change_eV": -0.09, "rates": {"100 °C": {"prefactor_THz": 2200.0, "log10_of_the_rate_per_second": {"r²SCAN": -8.7, "HSE06": -9.7, "DD-PBE0": -10.9, "HISS": -13.5, "HSE06, relaxed": -9.7}, "range_in_decades": 4.8, "H's_rate_over_D's": 5.7}, "250 °C": {"prefactor_THz": 430.0, "log10_of_the_rate_per_second": {"r²SCAN": -2.5, "HSE06": -3.2, "DD-PBE0": -4.1, "HISS": -5.9, "HSE06, relaxed": -3.2}, "range_in_decades": 3.5, "H's_rate_over_D's": 2.3}, "400 °C": {"prefactor_THz": 260.0, "log10_of_the_rate_per_second": {"r²SCAN": 1.1, "HSE06": 0.5, "DD-PBE0": -0.1, "HISS": -1.6, "HSE06, relaxed": 0.5}, "range_in_decades": 2.7, "H's_rate_over_D's": 1.9}}}, {"hop": "H moves among the metals", "saddles_on_the_way": 1, "H_moves_Å": [2.86], "film's_change": {"furthest_move": "Ga by 0.75 Å", "move_over_0.5_Å": "2 Ga and 1 O"}, "saddle": {"its_unstable_mode_moves_most": "H", "hydrogen": [{"nearest_O_Å": 2.546, "its_metals": "Ga at 1.86 Å (3 O), In at 2.12 Å (5 O)", "Bader_charge_e": -0.46}], "atoms_within_3.5_Å_of_the_moving_H_xyz": "H 0.00 0.00 0.00; Ga 0.00 1.00 -1.58; In -1.03 -1.79 0.49; O 0.67 -0.49 -2.41; O -1.69 1.52 -1.16; O -1.99 -1.61 -1.59; Zn -2.95 -0.03 -0.90; O -2.80 -0.70 1.12; O 0.05 -3.14 -0.69; O -0.43 -1.89 2.58; O 3.33 0.64 0.03; Ga 2.42 -1.13 -2.20; O 2.79 -1.99 -0.56", "imaginary_wavenumber_cm⁻¹": 100}, "end": {"hydrogen_is": "H on metal", "hydrogen": [{"nearest_O_Å": 2.698, "its_metals": "In at 1.76 Å (5 O)", "Bader_charge_e": -0.37}]}, "end_over_the_start_eV": {"r²SCAN": 1.66, "HSE06": 1.7, "DD-PBE0": 1.71, "HISS": 1.77, "HSE06, relaxed": 1.7}, "barrier_eV": {"r²SCAN": 1.83, "HSE06": 1.93, "DD-PBE0": 1.99, "HISS": 2.13, "HSE06, relaxed": 1.94}, "barrier's_range_across_methods": {"eV": 0.3, "percent_of_their_mean": 15}, "zero-point_change_eV": -0.08, "rates": {"100 °C": {"prefactor_THz": 90.0, "log10_of_the_rate_per_second": {"r²SCAN": -10.8, "HSE06": -12.1, "DD-PBE0": -12.9, "HISS": -14.9, "HSE06, relaxed": -12.2}, "range_in_decades": 4.1, "H's_rate_over_D's": 1.5}, "250 °C": {"prefactor_THz": 58.0, "log10_of_the_rate_per_second": {"r²SCAN": -3.9, "HSE06": -4.8, "DD-PBE0": -5.4, "HISS": -6.8, "HSE06, relaxed": -4.9}, "range_in_decades": 2.9, "H's_rate_over_D's": 1.3}, "400 °C": {"prefactor_THz": 47.0, "log10_of_the_rate_per_second": {"r²SCAN": 0.0, "HSE06": -0.8, "DD-PBE0": -1.2, "HISS": -2.3, "HSE06, relaxed": -0.8}, "range_in_decades": 2.3, "H's_rate_over_D's": 1.2}}}]}], "note_on_the_runs": "A run of rough relaxations has up to four, with the time of all and the steps of the longest.", "run_times": ["rough r²SCAN relaxations of a search, in our DFT code, 9 runs (168 atoms): 317 to 568 s each on 8 vCPUs (AMD EPYC).", "rough r²SCAN bands, with their saddles and descents, in our DFT code, 24 runs (168 atoms): 150 to 2,222 s each on 8 vCPUs (AMD EPYC, Intel Xeon).", "r²SCAN saddle search and single point, in our DFT code, 3 runs (168 atoms): 338 to 357 s each on 8 vCPUs (AMD EPYC).", "single points in HSE06, DD-PBE0, HISS, with the search for lower states, in our DFT code, 6 runs (168 atoms): 46 to 51 s each on one H200.", "HSE06 saddle search and single point, in our DFT code, 3 runs (168 atoms): 34 to 39 s each on one H200.", "r²SCAN relaxation and single point, in our DFT code, 3 runs (168 atoms): 253 to 292 s each on 8 vCPUs (AMD EPYC).", "HSE06 relaxation and single point, in our DFT code, 3 runs (168 atoms): 25 to 31 s each on one H200.", "the whole cell's rough r²SCAN force constants, by finite differences, in our DFT code, 4 runs (168 atoms): 168 to 207 s each on one H200."]}